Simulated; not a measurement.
{"title": "Br dissolved in fcc Co, between its sites and at its vacancies", "series": ["Br in elemental metals, at vacancies", "Br in elemental metals, between the sites", "Light impurities in fcc Co, at vacancies", "Light impurities in fcc Co, between the sites"], "method": "Plane-wave PAW DFT in VASP 6.6.1, in a neutral periodic cell of the ideal crystal, of fixed size, with no spin–orbit coupling. The crystal is treated as wholly ferromagnetic, even above its Curie point, and RPBE leads since r²SCAN overstates such metals' magnetism. No other magnetic order was tried. The learned potentials PET-OMat-S 1.0 and PET-MAD-S 1.6 proposed structures and shaped the optimiser's steps, and give none of the values. RPBE relaxed them with quicker settings: a coarse 2×2×2 k-mesh, a smearing of 0.2 eV, a cutoff of 400 eV, and softer PAW datasets, some with fewer semicore shells. Those also gave the guest's force constants, by central differences with the host held still. Its final energies are single points at 500 eV, with the recommended or harder datasets, on a 6×6×6 mesh in the coarse mesh's density (Harris's energy), extrapolated from a smearing of 0.1 eV to none. For those each structure was given any symmetry that it had within 0.1 Å, and stretched to those datasets' lattice, which was relaxed at 800 eV. r²SCAN and PBEsol gave single points at those structures on the coarse mesh, stretched to each one's own lattice, and take RPBE's correction for the mesh and its force constants. Each relaxed its own gases and elements.", "search": "Each potential relaxed the guest from starts all over the crystal and within 2.8 Å of each vacancy, and shook the lowest forms. RPBE screened the unlike low ones by single points, and relaxed the likeliest. A lower form can be missed, and the guest meets no other defect or guest. Twenty random cases were searched again, harder and from another seed but with the same potentials. They gave no lower interstitial, and one trap that was 0.04 eV lower. ", "definitions": "A solution energy is that of putting one guest atom in the crystal, in the lowest form found, and is positive where that costs energy. It's static unless it has the zero-point energies, of the guest and the gas alone. At a vacancy the guest may take the empty site or lie beside it, and the removed atom joins the host. A binding energy is that gained when an interstitial guest meets a vacancy that is already there. A solubility is the guests per host atom in equilibrium with 1 bar of each named gas, for an ideal gas and guests that don't meet. Above about −2 it only says how far the guest's activity must fall for the solution to be dilute, and any compound that the guest forms with the host would cap it. Values at a temperature count the guest's own harmonic vibrations and its equivalent places, but not the host's vibrations, expansion, melting or changes of phase, which can be worth a decade or two. A relaxation volume is the defect's swelling of the crystal at a fixed shape: the rise in the cell's pressure times its volume, over the bulk modulus for an even scaling of the perfect crystal. A free crystal's can differ much where the crystal is anisotropic or its atoms shift under pressure, and a small one even in sign. The strain energy is roughly what the even swelling would release, and hasn't been taken off.", "known_errors": "We found no sound measurement for this sort of guest and host, so these values are unchecked. In tests, a still finer mesh moved solution and binding energies by up to 0.07 eV (6%) in eight cases, harder datasets at 600 eV by up to 0.04 eV (1%) in six, and a self-consistent density moved five solution energies by up to 0.03 eV (1%). Seventeen metals' vacancies were within 3% of a second program's. The fine mesh's own correction can be 0.6 eV (20 to 60%), so the other methods, which borrow it, aren't wholly independent. The cell's size wasn't tested. Relaxation volumes come from the coarse mesh, and were up to 12% off for five interstitials, and probably about 20% for copper's vacancy, though one doubtful test gave 50%.", "doubts": ["Some of these results are doubtful; see the notes after them."], "host": {"name": "fcc Co", "structure": "face-centred cubic", "space_group": "Fm-3m (225)", "RPBE lattice constants, Å": [3.554, 3.554, 3.554], "RPBE bulk modulus, under a uniform stretch with no relaxation, GPa": 189, "supercell": "108 sites, about 10 Å or more from their images", "moment, μB per atom": {"RPBE": 1.71, "r²SCAN": 1.88, "PBEsol": 1.6}}, "forms": {"as an interstitial": {"solution energy, eV": {"from Br₂ gas": {"static": {"RPBE": 6.11, "r²SCAN": 7.07, "PBEsol": 5.72}, "with zero-point energies": {"RPBE": 6.14, "r²SCAN": 7.1, "PBEsol": 5.75}}, "from HBr, leaving H₂": {"static": {"RPBE": 6.59, "r²SCAN": 7.61, "PBEsol": 6.25}, "with zero-point energies": {"RPBE": 6.61, "r²SCAN": 7.62, "PBEsol": 6.26}}}, "agreement": "RPBE, r²SCAN and PBEsol put the static solution energy from Br₂ gas from 5.72 to 7.07 eV, a spread of 22% of RPBE's value.", "log₁₀ of the solubility in this form": {"under Br₂": {"100 °C": {"RPBE": -87.1, "r²SCAN": -100.1, "PBEsol": -81.9}, "400 °C": {"RPBE": -49.8, "r²SCAN": -57.3, "PBEsol": -47.1}, "800 °C": {"RPBE": -32.3, "r²SCAN": -37.4, "PBEsol": -30.7}}, "under HBr and H₂": {"100 °C": {"RPBE": -93.9, "r²SCAN": -107.8, "PBEsol": -89.4}, "400 °C": {"RPBE": -53.8, "r²SCAN": -61.8, "PBEsol": -51.4}, "800 °C": {"RPBE": -35.0, "r²SCAN": -40.3, "PBEsol": -33.6}}}, "RPBE's lowest form": {"form": "The guest lies 1.04 Å from the nearest site, which is one of Co. Site with no atom of its own within 0.7 Å: Co (1.0 Å from the guest). An atom of Co (2.1 Å from the guest) lies off the sites, or shares one.", "guest's nearest atoms' distances, Å": {"Co": [2.13, 2.24, 2.24, 2.24, 2.24, 2.62]}, "guest's Bader charge, e": -0.5, "guest's Bader volume, Å³": 14.8, "guest's moment, μB": 0.05, "change in the cell's moment, μB": -2.6, "quanta of the guest's vibrations, meV": [25, 25, 32], "relaxation volume, Å³": 25.6, "strain energy of the fixed cell, eV": 0.32, "atoms around the guest (x y z from it, Å)": "Co 2.13 0.00 0.00; Co -0.88 0.00 -2.06; Co -0.88 0.00 2.06; Co -0.88 -2.06 0.00; Co -0.88 2.06 0.00; Co -2.62 0.00 0.00; Co 1.08 -1.81 -1.81; Co 1.08 1.81 -1.81; Co 1.08 -1.81 1.81; Co 1.08 1.81 1.81"}, "other low forms": [{"static energy over that form, eV": {"RPBE": 0.1, "r²SCAN": 0.36, "PBEsol": 0.17}, "in RPBE": {"form": "The guest is on a site of Co, 0.48 Å from its centre. Site with no atom of its own within 0.7 Å: Co (2.9 Å from the guest). An atom of Co (2.3 Å from the guest) lies off the sites, or shares one. An atom of Co (3.5 Å from the guest) lies off the sites, or shares one.", "guest's nearest atoms' distances, Å": {"Co": [2.26, 2.37, 2.37, 2.37, 2.4, 2.67, 2.67, 2.69, 2.69]}, "guest's Bader charge, e": -0.47, "guest's Bader volume, Å³": 15.7, "guest's moment, μB": 0.09, "change in the cell's moment, μB": -1.9, "quanta of the guest's vibrations, meV": [16, 18, 26], "relaxation volume, Å³": 26.8, "strain energy of the fixed cell, eV": 0.35, "atoms around the guest (x y z from it, Å)": "Co 0.66 -2.16 0.00; Co 0.04 1.41 -1.90; Co 0.04 1.41 1.90; Co -1.90 1.42 0.00; Co 1.93 1.44 0.00; Co -1.84 -0.50 -1.87; Co -1.84 -0.50 1.87; Co 1.89 -0.55 -1.83; Co 1.89 -0.55 1.83; Co -1.84 -2.33 0.00; Co -0.10 -2.32 -2.08; Co -0.10 -2.32 2.08; Co 0.02 3.12 0.00"}}]}, "at a vacancy": {"lone vacancy's formation energy, eV": {"RPBE": 1.7, "r²SCAN": 1.73, "PBEsol": 2.01}, "solution energy, with the making of the vacancy, eV": {"from Br₂ gas": {"static": {"RPBE": 3.12, "r²SCAN": 3.55, "PBEsol": 2.38}, "with zero-point energies": {"RPBE": 3.13, "r²SCAN": 3.55, "PBEsol": 2.39}}, "from HBr, leaving H₂": {"static": {"RPBE": 3.6, "r²SCAN": 4.09, "PBEsol": 2.91}, "with zero-point energies": {"RPBE": 3.59, "r²SCAN": 4.08, "PBEsol": 2.9}}}, "binding energy, eV": {"static": {"RPBE": 4.69, "r²SCAN": 5.25, "PBEsol": 5.35}, "with zero-point energies": {"RPBE": 4.72, "r²SCAN": 5.28, "PBEsol": 5.38}}, "agreement": "RPBE, r²SCAN and PBEsol put the static binding energy from 4.69 to 5.35 eV, a spread of 14% of RPBE's value.", "log₁₀ of the vacancies per host atom that would trap half of the guests": {"100 °C": {"RPBE": -63.6, "r²SCAN": -71.4, "PBEsol": -72.7}, "400 °C": {"RPBE": -35.1, "r²SCAN": -39.7, "PBEsol": -40.3}, "800 °C": {"RPBE": -21.8, "r²SCAN": -25.0, "PBEsol": -25.1}}, "log₁₀ of the solubility in this form, with vacancies in equilibrium": {"under Br₂": {"100 °C": {"RPBE": -46.4, "r²SCAN": -52.1, "PBEsol": -36.4}, "400 °C": {"RPBE": -27.4, "r²SCAN": -30.6, "PBEsol": -21.9}, "800 °C": {"RPBE": -18.6, "r²SCAN": -20.5, "PBEsol": -15.1}}, "under HBr and H₂": {"100 °C": {"RPBE": -53.2, "r²SCAN": -59.8, "PBEsol": -43.9}, "400 °C": {"RPBE": -31.4, "r²SCAN": -35.1, "PBEsol": -26.2}, "800 °C": {"RPBE": -21.2, "r²SCAN": -23.5, "PBEsol": -18.0}}}, "in RPBE": {"form": "The guest is on a site of Co, 0.0 Å from its centre.", "guest's nearest atoms' distances, Å": {"Co": [2.63, 2.63, 2.63, 2.63, 2.63, 2.63, 2.63, 2.63, 2.63, 2.63, 2.63, 2.63]}, "guest's Bader charge, e": -0.47, "guest's Bader volume, Å³": 16.5, "guest's moment, μB": 0.13, "change in the cell's moment, μB": -2.1, "quanta of the guest's vibrations, meV": [11, 11, 11], "relaxation volume, Å³": 8.4, "strain energy of the fixed cell, eV": 0.03, "atoms around the guest (x y z from it, Å)": "Co -1.86 -1.86 0.00; Co -1.86 1.86 0.00; Co 1.86 -1.86 0.00; Co 1.86 1.86 0.00; Co 0.00 -1.86 -1.86; Co 0.00 1.86 -1.86; Co -1.86 0.00 -1.86; Co 1.86 0.00 -1.86; Co 0.00 -1.86 1.86; Co 0.00 1.86 1.86; Co -1.86 0.00 1.86; Co 1.86 0.00 1.86"}}}, "notes_on_the_results": {"doubts": ["The fixed cell holds 0.32 eV of strain with the lowest interstitial, and in a larger one its energy would probably be lower by half of that or more."]}, "run_times": ["a perfect crystal, relaxed in r²SCAN in VASP, 2 runs (1 to 2 atoms): 142 to 189 s each on 32 vCPUs (AMD EPYC, Intel Xeon).", "a perfect crystal, relaxed in PBEsol in VASP, 2 runs (1 to 2 atoms): 55 to 140 s each on 32 vCPUs (AMD EPYC).", "a perfect crystal, relaxed in RPBE in VASP, 3 runs (1 to 2 atoms): 42 to 172 s each on 32 vCPUs (AMD EPYC).", "a reference gas, relaxed in r²SCAN in VASP, with its vibrations, 3 runs (2 atoms): 171 to 225 s each on 16 vCPUs (AMD EPYC).", "a reference gas, relaxed in PBEsol in VASP, with its vibrations, 3 runs (2 atoms): 78 to 195 s each on 16 vCPUs (AMD EPYC).", "a reference gas, relaxed in RPBE in VASP, with its vibrations, 3 runs (2 atoms): 80 to 177 s each on 16 vCPUs (AMD EPYC).", "single points in RPBE in VASP, with Bader charges by critic2, and RPBE's levels on the fine mesh, 7 runs (107 to 109 atoms): 2,041 to 12,320 s each on 32 vCPUs (AMD EPYC, Intel Xeon).", "a r²SCAN single point in VASP, on the coarse mesh, 7 runs (107 to 109 atoms): 3,725 to 4,991 s each on 16 vCPUs (AMD EPYC, Intel Xeon).", "a PBEsol single point in VASP, on the coarse mesh, 7 runs (107 to 109 atoms): 1,581 to 3,745 s each on 16 vCPUs (AMD EPYC, Intel Xeon).", "a search for forms and paths with the learned potential PET-OMat-S 1.0, which only proposes structures (109 atoms): 595 s on 8 vCPUs (AMD EPYC).", "a search for forms and paths with the learned potential PET-MAD-S 1.6, which only proposes structures (109 atoms): 811 s on 8 vCPUs (AMD EPYC).", "the choice of the next runs, with any further paths from the learned potential PET-OMat-S 1.0, 5 runs: 3 to 23 s each on 4 vCPUs (AMD EPYC, Intel Xeon).", "a RPBE single point in VASP, to screen a proposed structure, 37 runs (108 to 109 atoms): 1,046 to 3,952 s each on 16 vCPUs (AMD EPYC, Intel Xeon).", "a RPBE relaxation in VASP, with the guest's force constants, 5 runs (108 to 109 atoms): 2,187 to 8,276 s each on 32 vCPUs (AMD EPYC).", "a RPBE search for a saddle in VASP, with the guest's force constants and a descent to its ends, 2 runs (109 atoms): 4,079 to 9,895 s each on 32 vCPUs (AMD EPYC, Intel Xeon).", "a search for single sites' forms with the learned potential PET-MAD-S 1.6, which only proposes structures (107 atoms): 238 s on 4 vCPUs (AMD EPYC).", "a search for single sites' forms with the learned potential PET-OMat-S 1.0, which only proposes structures (107 atoms): 130 s on 4 vCPUs (AMD EPYC).", "a RPBE relaxation in VASP (107 atoms): 1,380 s on 32 vCPUs (AMD EPYC).", "a search for the guest's forms at a vacancy with the learned potential PET-OMat-S 1.0, which only proposes structures (108 atoms): 131 s on 8 vCPUs (AMD EPYC).", "a search for the guest's forms at a vacancy with the learned potential PET-MAD-S 1.6, which only proposes structures (108 atoms): 298 s on 8 vCPUs (AMD EPYC)."]}